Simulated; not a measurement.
{"formula": "RbLaCr2O8", "space_group": "P4/nnc", "property": "orbital make-up of the electronic states", "method": {"name": "r²SCAN, with Löwdin's projections of the states", "program": "our DFT code", "known_error": "In our tests on 61 crystals, our DFT code and VASP agreed within 0.05 eV on a centre and 1 point on a share nine times in ten, but another choice of orbitals often changes a share by 10 to 60% of itself, and typically moves a centre by 0.1 eV, or by 0.3 for an early metal's d and 0.7 for a metal's p."}, "notes": ["Our DFT code projects the states on free atoms' orbitals, made orthogonal by Löwdin's method, and our own script averages over energy, so counts and shares are approximate.", "A shell's centre is the mean energy of the middle 80% of its filled states, over all its element's atoms, and its marks are the means around their 10% and 90% points. Its count includes its share of the bonds, so a formally empty shell has one too.", "What a shell has below the lowest energy that is counted, as in the 2s bands of N, O and F, is left out, so its count can be short.", "Energies are from the valence-band top, and states are counted down to −12 eV, or −17 for Rb 4p. A shell may have gaps between its marks, so its centre is a mean and needn't be a level. Weight in a distant band can pull a mark far out, and the centre too.", "The shares of the highest filled and the lowest empty state are means over any states that are degenerate with them. Those within 0.3 eV can differ, since a flatter band nearby can outweigh that state.", "The rest of the states lies in shells that aren't named, such as most elements' outer s, or in no orbital, as between the atoms. Most metals' empty p shells aren't projected on, so their neighbours' counts and shares take in part of that weight.", "The d shell of La is wide enough to take in part of the neighbours' states, so its weight in the filled states can be too high.", "The f shell of La is empty in the free atom, so its count is mixed in from other states, and its weight in the filled states depends much on the projection.", "These states are calculated without spin–orbit coupling, which would split Rb 4p.", "The remaining notes are on the crystal's structure and ground state.", "In a chromate or an alkali metal's vanadate, the gap in r²SCAN can be too wide, as four were by 15 to 23% in our tests."], "values": {"filled_shells": {"Rb 4p": {"electrons_per_atom": 6.0, "centre_eV": -8.59, "lower_mark_eV": -8.6, "upper_mark_eV": -8.5}, "La 5d": {"electrons_per_atom": 1.0, "centre_eV": -2.97, "lower_mark_eV": -4.2, "upper_mark_eV": -0.8}, "La 4f": {"electrons_per_atom": 0.2, "centre_eV": -1.86, "lower_mark_eV": -3.7, "upper_mark_eV": -0.4}, "Cr 3d": {"electrons_per_atom": 3.9, "centre_eV": -3.64, "lower_mark_eV": -4.1, "upper_mark_eV": -2.8}, "O 2p": {"electrons_per_atom": 4.7, "centre_eV": -2.01, "lower_mark_eV": -3.9, "upper_mark_eV": -0.4}}, "shares_within_0.3_eV_of_the_valence_band_top_percent": {"O 2p": 97, "Cr 3d": 1, "La 4f": 1, "the rest": 1}, "shares_within_0.3_eV_of_the_conduction_band_bottom_percent": {"Cr 3d": 54, "O 2p": 33, "La 5d": 6, "La 4f": 2, "the rest": 5}, "shares_of_the_highest_filled_state_percent": {"O 2p": 98, "Cr 3d": 1, "La 4f": 1, "the rest": 1}, "shares_of_the_lowest_empty_state_percent": {"Cr 3d": 53, "O 2p": 28, "La 5d": 14, "the rest": 5}}, "structure": {"origin_choice": 2, "cell": {"a": 6.358, "c": 9.236}, "sites": [["Rb", "2a", 0.25, 0.25, 0.25], ["La", "2b", 0.25, 0.25, 0.75], ["Cr", "4d", 0.25, 0.75, 0], ["O", "16k", 0.0649, 0.6514, 0.1034]], "relaxed_in": "r²SCAN", "starting_structure": "a guess, made by putting other elements into another crystal's structure, and relaxing or resizing it with learned potentials"}, "ground_state": {"method": "r²SCAN", "program": "our DFT code", "energy_above_hull_meV_per_atom": 0, "magnetic_order": "none"}, "notes_on_the_results": {"notes": ["The highest energy at which Rb 4p holds most of the states is −8.50 eV, and the next band begins 4.15 eV above that."]}, "run_times": {"this_property": ["Our DFT code, r²SCAN single point with density of states (24 atoms, 48 k-points, 486-point k-mesh for the density of states): 17 s on 16 vCPUs (AMD EPYC)."]}}